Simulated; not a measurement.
{"formula": "Rb2Li3GaS4", "space_group": "Ibam", "property": "band gap", "method": {"name": "HSE06, without phonons or spin–orbit coupling, but for the values that name the coupling", "program": "dft", "known_error": "In our tests on crystals other than halides to which it gave 4 to 6 eV, HSE06 missed 14 measured band gaps by 0.4 eV on average, nearly always too narrow, and 28 edges of absorption by as much, either way."}, "notes": ["Coordinates of k are in the reciprocal axes of the conventional cell."], "structure": {"cell": {"a": 5.751, "b": 11.444, "c": 13.496}, "sites": [["Rb", "8j", 0.2405, 0.1247, 0], ["Li", "4a", 0, 0, 0.25], ["Li", "8g", 0, 0.2431, 0.25], ["Ga", "4b", 0.5, 0, 0.25], ["S", "16k", 0.2308, 0.3816, 0.1539]], "relaxed_in": "r²SCAN", "starting_structure": "a guess, made by putting other elements into another crystal's structure, and relaxing or resizing it with learned potentials"}, "values": {"band_gap_eV": 4.25, "gap_type": "indirect", "valence_top_at": "zone-boundary point k = (0, 0, 1)", "conduction_bottom_at": "Γ", "least_direct_gap_eV": 4.4, "least_direct_gap_at": "Γ", "band_gap_with_spin_orbit_eV": 4.25}, "ground_state": {"method": "r²SCAN", "program": "dft", "energy_above_hull_meV_per_atom": 0, "band_gap_eV": 3.73, "magnetic_order": "none"}, "notes_on_the_results": {"notes": ["Spin–orbit coupling doesn't change the gap in r²SCAN on this structure, and so is taken not to change HSE06's."]}, "run_times": {"this_property": ["HSE06 single point with band energies (20 atoms, 24 k-points, bands at 5 k-points): 25 s on 16 vCPUs (AMD EPYC).", "r²SCAN+SOC single point with band energies (20 atoms, 24 k-points, with a search for the band edges over many further k-points): 14 s on 16 vCPUs (AMD EPYC).", "Together these used 10 vCPU-minutes.", "Of these, the runs added for a study of the band edges with spin–orbit coupling (methods run: r²SCAN+SOC) used 3.7 vCPU-minutes.", "A calculation may also rest on runs that weren't added for it."]}}